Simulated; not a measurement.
{"formula": "RbSrCoH6", "space_group": "F-43m", "property": "orbital make-up of the electronic states", "method": {"name": "r²SCAN, with Löwdin's projections of the states", "program": "our DFT code", "known_error": "In our tests on 61 crystals, our DFT code and VASP agreed within 0.05 eV on a centre and 1 point on a share nine times in ten, but another choice of orbitals often changes a share by 10 to 60% of itself, and typically moves a centre by 0.1 eV, or by 0.3 for an early metal's d and 0.7 for a metal's p."}, "notes": ["Our DFT code projects the states on free atoms' orbitals, made orthogonal by Löwdin's method, and our own script averages over energy, so counts and shares are approximate.", "A shell's centre is the mean energy of the middle 80% of its filled states, over all its element's atoms, and its marks are the means around their 10% and 90% points. Its count includes its share of the bonds, so a formally empty shell has one too.", "Energies are from the valence-band top, and states are counted down to −12 eV, or −17 for Rb 4p. A shell may have gaps between its marks, so its centre is a mean and needn't be a level. Weight in a distant band can pull a mark far out, and the centre too.", "The shares of the highest filled and the lowest empty state are means over any states that are degenerate with them. Those within 0.3 eV can differ, since a flatter band nearby can outweigh that state.", "The rest of the states lies in shells that aren't named, such as most elements' outer s, or in no orbital, as between the atoms. Most metals' empty p shells aren't projected on, so their neighbours' counts and shares take in part of that weight.", "The empty d shell of Sr is projected on for the shares, and not for the counts.", "The d shell of Sr is wide enough to take in part of the neighbours' states, so its weight in the filled states can be too high.", "These states are calculated without spin–orbit coupling, which would split Rb 4p.", "The remaining notes are on the crystal's structure and ground state.", "The gap in r²SCAN is typically 20 to 30% too narrow, by our tests."], "structure": {"cell": {"a": 7.719}, "sites": [["Rb", "4a", 0, 0, 0], ["Sr", "4b", 0.5, 0.5, 0.5], ["Co", "4c", 0.25, 0.25, 0.25], ["H", "24g", 0.0492, 0.25, 0.25]], "relaxed_in": "r²SCAN", "starting_structure": "a guess, made by putting other elements into a structure that a learned potential had relaxed, and scaling its cell"}, "values": {"filled_shells": {"Rb 4p": {"electrons_per_atom": 6.0, "centre_eV": -9.81, "lower_mark_eV": -9.9, "upper_mark_eV": -9.0}, "Co 3d": {"electrons_per_atom": 7.9, "centre_eV": -0.6, "lower_mark_eV": -2.8, "upper_mark_eV": 0.0}, "H 1s": {"electrons_per_atom": 1.4, "centre_eV": -2.41, "lower_mark_eV": -5.0, "upper_mark_eV": -1.6}}, "shares_within_0.3_eV_of_the_valence_band_top_percent": {"Co 3d": 96, "Sr 4d": 1, "H 1s": 1, "the rest": 2}, "shares_within_0.3_eV_of_the_conduction_band_bottom_percent": {"Co 3d": 40, "Sr 4d": 35, "H 1s": 17, "the rest": 8}, "shares_of_the_highest_filled_state_percent": {"Co 3d": 98, "the rest": 2}, "shares_of_the_lowest_empty_state_percent": {"Co 3d": 43, "Sr 4d": 32, "H 1s": 18, "the rest": 8}}, "ground_state": {"method": "r²SCAN", "program": "our DFT code", "energy_above_hull_meV_per_atom": 1, "magnetic_order": "none"}, "notes_on_the_results": {"notes": ["The highest energy at which Rb 4p holds most of the states is −9.70 eV, and the next band begins 3.60 eV above that."]}, "run_times": {"this_property": ["Our DFT code, r²SCAN single point with density of states, 2 runs (9 atoms, 6×6×6 k-mesh, 13×13×13 k-mesh for the density of states): 24 s each on 4 vCPUs (Intel Xeon).", "Of these, the runs added for the analysis of the shells (methods run: r²SCAN) used 96 vCPU-seconds.", "Of these, the runs added for the analysis of the band edges (methods run: r²SCAN) used 96 vCPU-seconds.", "A calculation may also rest on runs that weren't added for it."]}}